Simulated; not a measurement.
{"title": "Ordered monolayers of R–COOH (R = biphenyl-4-yl) on bare GaN(10-10)", "method": "Plane-wave PAW DFT in VASP 6.6.1, at 0 K with no vibrations. rev-vdW-DF2 relaxed the structures, and r²SCAN+rVV10, optB88-vdW and BEEF-vdW are single points on those. The three vdW-DFs use VASP's recommended PAW datasets at 500 eV, and r²SCAN+rVV10 harder ones at 600 eV. The single points have real-space projectors, a dipole correction and on a metal a finer mesh of k-points than the relaxations. Smearing is Gaussian, of 0.15 eV on a metal and otherwise 0.03, and energies are extrapolated to none. At each density, rigid molecules with extended chains were packed from random starts, the learned potential PET-MAD-S with D3 relaxed and varied the best of those, and DFT relaxed the lowest few. The free molecule is the lowest of up to four conformers, with its chain extended. A second search on the potential began from the lowest arrangements of the heads and their protons that it had found with ethyl tails.", "known_errors": "This kind of calculation missed our marks against measured monolayers, each of which was compared at its measured density, or else at the one with the lowest energy per molecule. For 33 layers the change of work function was off by 0.5 to 0.6 eV (69 to 87%, by the functional), mostly too negative, which is about as poor as guessing one value. Only 8 of those were measured from a clean face, and there rev-vdW-DF2 was off by 0.4 eV (56%). The tilts of 22 were off by 23° (109%), mostly too large. The thicknesses of 13 were off by 18%, and the densities of 18 by 19%, both mostly too small. The energies are unchecked. A second, harder search of 55 random layers found a packing over 0.1 eV lower for 3 of them, by up to 0.3 eV (16%). It moved their changes of work function, which depend strongly on the packing, by about 0.14 eV (12%) on average, and by up to 1.6 eV. Finer k-points moved 16 layers' energies by at most 0.02 eV (0.3% on average). The layer is a perfect crystal with at most three molecules in its cell, on a flat face. So small a cell can space the heads unevenly, which overstates a layer's crowding. A real layer has disordered chains, domains and pinholes, and may rebuild the face, as thiolates do on Cu, Ag and Au by binding adatoms. The search started from the stated form of the head, with acidic protons free to move, so another form may be lower. No barrier to forming the layer, or to its falling apart, was calculated. The energies leave out the entropy that a gas loses on binding, and any solvent, so they don't by themselves say which density forms. ", "face": {"name": "bare GaN(10-10)", "made": "The slab was cut from the bulk crystal, with 4 bilayers and a bare, relaxed back. The lowest 2 are held. It keeps the lattice constants of r²SCAN+rVV10, and was relaxed again in each layer's own cell."}, "molecule": {"formula": "C₁₃H₁₀O₂", "smiles": "OC(=O)c1ccc(cc1)c1ccccc1", "R": "biphenyl-4-yl"}, "equation": "R–COOH → RCOO* + H*", "notation": "* marks what is on the face, and a negative energy is downhill from the clean face and the gas. The H* is on one of the face's anions. A tilt is from the face's normal, and the thickness runs from the clean face's highest atom to each molecule's highest, both other than H, and is averaged over the cell's molecules. The change of work function is that of the vacuum level over the face, against that under the slab. It leaves out band bending.", "layers": [{"molecules_per_nm²": 4.06, "area_per_molecule_Å²": 24.7, "molecules_in_the_cell": 2, "k_points": "2×3", "energy_of_the_equation_per_molecule_eV": {"rev-vdW-DF2": -3.79, "r²SCAN+rVV10": -4.09, "optB88-vdW": -4.2, "BEEF-vdW": -3.48}, "energy_per_area_in_rev-vdW-DF2_eV_per_nm²": -15.4, "change_of_work_function_eV": {"rev-vdW-DF2": -1.33, "r²SCAN+rVV10": -1.29, "optB88-vdW": -1.32, "BEEF-vdW": -1.2}, "tilt_of_each_tail_degrees": [33, 28], "thickness_Å": 10.0, "each_molecule's_bonds_to_the_face_Å": ["O–Ga 1.91", "O–Ga 1.95, O–Ga 1.98"], "packings_relaxed_with_the_potential": 474, "DFT's_other_packings_above_it_eV_per_molecule": [0.04, 0.08]}, {"molecules_per_nm²": 3.04, "area_per_molecule_Å²": 32.9, "molecules_in_the_cell": 1, "k_points": "3×3", "energy_of_the_equation_per_molecule_eV": {"rev-vdW-DF2": -4.08, "r²SCAN+rVV10": -4.44, "optB88-vdW": -4.48, "BEEF-vdW": -3.76}, "energy_per_area_in_rev-vdW-DF2_eV_per_nm²": -12.4, "change_of_work_function_eV": {"rev-vdW-DF2": -1.52, "r²SCAN+rVV10": -1.5, "optB88-vdW": -1.52, "BEEF-vdW": -1.44}, "tilt_of_each_tail_degrees": [48], "thickness_Å": 8.0, "each_molecule's_bonds_to_the_face_Å": ["O–Ga 1.97, O–Ga 2.01"], "packings_relaxed_with_the_potential": 212, "DFT's_other_packings_above_it_eV_per_molecule": [0.03, 0.12]}, {"molecules_per_nm²": 2.43, "area_per_molecule_Å²": 41.1, "molecules_in_the_cell": 2, "k_points": "2×2", "energy_of_the_equation_per_molecule_eV": {"rev-vdW-DF2": -3.97, "r²SCAN+rVV10": -4.33, "optB88-vdW": -4.36, "BEEF-vdW": -3.62}, "energy_per_area_in_rev-vdW-DF2_eV_per_nm²": -9.7, "change_of_work_function_eV": {"rev-vdW-DF2": -1.22, "r²SCAN+rVV10": -1.2, "optB88-vdW": -1.22, "BEEF-vdW": -1.15}, "tilt_of_each_tail_degrees": [54, 68], "thickness_Å": 6.9, "each_molecule's_bonds_to_the_face_Å": ["O–Ga 1.97, O–Ga 2.00", "O–Ga 1.95, O–Ga 2.04"], "packings_relaxed_with_the_potential": 459, "DFT's_other_packings_above_it_eV_per_molecule": [0.03, 0.03]}], "between_the_densities": {"molecules_per_nm²_with_the_lowest_energy_per_molecule": {"rev-vdW-DF2": 3.04, "r²SCAN+rVV10": 3.04, "optB88-vdW": 3.04, "BEEF-vdW": 3.04}, "one_density_is_within_0.05_eV_of_the_lowest_in_every_method": true, "energy_of_each_added_molecule_eV": {"from 2.43 to 3.04 per nm²": {"rev-vdW-DF2": -4.5, "r²SCAN+rVV10": -4.9, "optB88-vdW": -5.0, "BEEF-vdW": -4.3}, "from 3.04 to 4.06 per nm²": {"rev-vdW-DF2": -2.9, "r²SCAN+rVV10": -3.0, "optB88-vdW": -3.4, "BEEF-vdW": -2.6}}, "note": "An added molecule's energy is a small difference between two layers, which magnifies their errors several times."}, "structure_of_one_layer": {"molecules_per_nm²": 4.06, "cell_Å": [[-8.053, 1.516, 0.0], [-0.323, -6.063, 0.0], [0.0, 0.0, 42.0]], "atoms_Å": ["Ga -1.47 -0.62 1.25 held", "N -2.65 -5.10 1.00 held", "Ga -1.55 -3.80 1.80 held", "N -2.48 -2.09 1.88 held", "Ga -0.33 -6.04 3.78 held", "N -1.26 -4.34 3.73 held", "Ga -8.21 -1.52 4.62 held", "N -1.09 -1.32 4.65 held", "Ga -6.98 -3.79 6.52", "N -7.92 -2.07 6.49", "Ga -1.55 -3.79 7.44", "N -2.49 -2.07 7.45", "Ga -7.99 1.55 9.32", "N -1.25 -4.34 9.32", "Ga -0.11 -3.01 10.16", "N -3.88 -2.86 10.18", "Ga -7.06 -3.65 1.25 held", "N -7.91 -2.07 1.00 held", "Ga -6.81 -0.77 1.80 held", "N -7.74 0.94 1.88 held", "Ga -5.59 -3.01 3.78 held", "N -6.52 -1.31 3.73 held", "Ga -5.42 -0.00 4.62 held", "N -6.68 -4.35 4.65 held", "Ga -4.19 -2.27 6.51", "N -5.12 -0.55 6.49", "Ga -6.82 -0.75 7.39", "N -7.76 0.97 7.43", "Ga -5.63 -3.06 9.31", "N -6.50 -1.32 9.22", "Ga -5.51 0.08 10.13", "N -1.08 -1.34 10.16", "Ga -4.27 -2.13 1.25 held", "N -5.12 -0.56 1.00 held", "Ga -4.02 0.75 1.80 held", "N -5.27 -3.61 1.88 held", "Ga -2.80 -1.50 3.78 held", "N -3.73 0.21 3.73 held", "Ga -2.95 -4.55 4.62 held", "N -3.88 -2.83 4.65 held", "Ga -1.40 -0.75 6.51", "N -2.66 -5.10 6.51", "Ga -4.36 -5.30 7.43", "N -5.27 -3.58 7.43", "Ga -2.81 -1.51 9.29", "N -3.74 0.19 9.31", "Ga -2.96 -4.56 10.21", "N -6.68 -4.32 10.21", "O -2.29 0.69 11.90", "C -2.32 1.41 13.02", "O -2.61 2.61 13.05", "C -1.94 0.64 14.24", "C -2.02 1.28 15.49", "C -1.64 0.61 16.65", "C -1.16 -0.71 16.62", "C -1.10 -1.34 15.36", "C -1.49 -0.69 14.19", "C -0.75 -1.42 17.86", "C -1.03 -0.88 19.13", "C -0.66 -1.55 20.30", "C -0.00 -2.78 20.23", "C 0.29 -3.33 18.98", "C -0.07 -2.65 17.81", "H -2.38 2.31 15.53", "H -1.71 1.16 17.60", "H -0.76 -2.38 15.27", "H -1.47 -1.23 13.25", "H -1.57 0.06 19.22", "H -0.89 -1.10 21.27", "H 0.28 -3.31 21.14", "H 0.80 -4.29 18.91", "H 0.19 -3.10 16.85", "O -5.51 -0.75 11.92", "C -6.43 -1.44 12.50", "O -7.60 -1.71 12.01", "C -6.11 -1.99 13.83", "C -6.75 -3.14 14.29", "C -6.38 -3.70 15.51", "C -5.38 -3.12 16.32", "C -4.76 -1.94 15.84", "C -5.11 -1.39 14.61", "C -4.99 -3.71 17.62", "C -4.16 -3.02 18.52", "C -3.82 -3.56 19.76", "C -4.32 -4.81 20.14", "C -5.14 -5.52 19.26", "C -5.46 -4.98 18.01", "H -7.52 -3.61 13.68", "H -6.90 -4.61 15.84", "H -3.97 -1.46 16.41", "H -4.59 -0.50 14.24", "H -3.76 -2.04 18.27", "H -3.16 -3.00 20.43", "H -4.07 -5.23 21.12", "H -5.54 -6.49 19.54", "H -6.09 -5.57 17.35", "H -1.25 -1.01 11.12", "H -4.00 -2.59 11.17"]}, "run_times": ["rev-vdW-DF2 relaxation of a molecule in VASP, with the learned potential PET-MAD-S choosing the steps, 2 runs (25 atoms): 323 to 347 s each on 32 vCPUs (AMD EPYC).", "single points of a molecule in VASP, in rev-vdW-DF2, optB88-vdW, BEEF-vdW (25 atoms): 504 s on 32 vCPUs (AMD EPYC).", "single points of a molecule in VASP, in r²SCAN+rVV10 (25 atoms): 459 s on 32 vCPUs (AMD EPYC).", "search over packings with the learned potential PET-MAD-S and D3, 12 runs (70 to 130 atoms): 667 to 1,302 s each on 32 vCPUs (AMD EPYC, Intel Xeon).", "rev-vdW-DF2 relaxation in VASP, with the learned potential PET-MAD-S choosing the steps, 12 runs (57 to 130 atoms): 314 to 2,520 s each on 32 vCPUs (AMD EPYC, Intel Xeon).", "rev-vdW-DF2 relaxation in VASP, with the learned potential PET-MAD-S choosing the steps, 6 runs (32 to 48 atoms): 440 to 869 s each on 16 vCPUs (AMD EPYC).", "single points in VASP, in rev-vdW-DF2, optB88-vdW, BEEF-vdW, 4 runs (57 to 130 atoms): 949 to 3,682 s each on 32 vCPUs (AMD EPYC).", "single points in VASP, in r²SCAN+rVV10, 6 runs (32 to 130 atoms): 964 to 12,871 s each on 32 vCPUs (AMD EPYC, Intel Xeon).", "single points in VASP, in rev-vdW-DF2, with spin, 3 runs (57 to 130 atoms): 389 to 1,794 s each on 32 vCPUs (AMD EPYC).", "single points in VASP, in rev-vdW-DF2, optB88-vdW, BEEF-vdW, 2 runs (32 to 48 atoms): 1,254 to 1,532 s each on 16 vCPUs (AMD EPYC).", "search over packings with the learned potential PET-MAD-S and D3, 6 runs (43 to 57 atoms): 148 to 420 s each on 16 vCPUs (AMD EPYC, Intel Xeon)."]}